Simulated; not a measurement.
{"material": "I4/mmm K₂MgH₄(001) on P2₁/c La₂Si₂O₇(001)", "family": "junctions of semiconductors and insulators", "design": {"substrate": "La2Si2O7", "film": "K2MgH4", "fit": 1}, "method": "One abrupt interface between two stoichiometric slabs in vacuum, at 0 K, with the film strained to the substrate. Indices are on the axes of each space group's standard setting. Each crystal was relaxed beforehand in r²SCAN+rVV10 in VASP. The learned potential PET-MAD ranked its faces and endings, and with D3 chose the arrangement, and but for magnetic metals and some other magnets set the film's thinning and inner displacements and each slab's far face, which DFT holds as they are. r²SCAN+rVV10 in our DFT code (PAW, 480 eV, dipole correction) relaxed up to 6 Å on each side of the interface, and the same atoms of each slab alone, for up to three pairs of endings. The values are those of the pair with the highest work of separation less the cost of its two cuts, which is the potential's less what the bare slabs gain in DFT. Band edges are those of the unstrained bulk crystals in HSE06, plus any spin–orbit shift from r²SCAN in VASP, lined up by the atoms' potentials in each slab's middle, and followed to the interface along any field there.", "check_against_measurements": {"summary": "The valence offsets were compared with published measurements on 103 pairs, whatever face was measured, and the conduction offsets on 40, many of them derived from measured gaps. They were 0.91 and 0.93 eV off (root mean square). Half of the valence offsets were within 0.38 eV, but 19 missed by over 1 eV, and the worst by 3.9 eV. Sorted afterwards, those with a face that is said to be made neutral by a partly filled plane, or with a warning of a field, did no better than predicting no change, and those with a gap of over 6 eV were about 1.2 eV off. The work and the dipole are unchecked. About a fifth of the library was added after this comparison: most of its magnets, ordered alloys and semimetals, every crystal of over 24 atoms, and those with Pr, Nd or a noble gas.", "properties": {"valence offset": {"bar": "missed, with a mean error in a change of 0.92 eV, against a bar of 0.35 and 1.76 for predicting no change", "least_change_taken_as_resolved": "0.95 eV"}, "conduction offset": {"bar": "missed, with a mean error in a change of 0.70 eV, against a bar of 0.35 and 1.42 for predicting no change", "least_change_taken_as_resolved": "0.95 eV"}}}, "known_limit": "Our DFT code often warns that a k-mesh, which is shifted off Γ, lacks the crystal's symmetry. For 107 bulk crystals with that warning, the HSE06 gaps were within 0.1 eV of VASP's. Its effect on the slabs is untested.", "warnings": ["Only those faces of La₂Si₂O₇ that have small cells were tried, so it may have one of lower energy.", "Nothing tests how far the two crystals would react in time, or whether this interface could be grown. Other faces, endings or oxygen contents can give very different values."], "caution": "Some of these results are doubtful; see the notes after them.", "substrate": {"formula": "La2Si2O7", "space_group": "P2_1/c", "lattice_lengths_A": [5.424, 8.746, 14.177], "face": "(001)", "cells_in_the_ending": 1, "outer_planes_before_relaxing": "LaO₂, SiO at 0.9 Å, LaO₂ at 2.1 Å, O₂ at 2.4 Å", "on_the_relaxed_bare_face": "each element's outermost atom lies at a depth of 0.0 Å for O, 1.0 Å for La and 1.1 Å for Si", "hse06_gap_eV": 6.95, "r2scan_rvv10_gap_without_spin_orbit_coupling_eV": 5.57, "spin_orbit_coupling_included": true, "bare_ionisation_energy_eV": 7.46, "bare_electron_affinity_eV": 0.51}, "film": {"formula": "K2MgH4", "space_group": "I4/mmm", "lattice_lengths_A": [3.986, 3.986, 13.451], "face": "(001)", "cells_in_the_ending": 1, "outer_planes_before_relaxing": "KH, MgH₂ at 2.0 Å", "on_the_relaxed_bare_face": "each element's outermost atom lies at a depth of 0.0 Å for H, 0.0 Å for K and 2.0 Å for Mg", "note": "The lattice lengths are the unstrained crystal's, and the bare levels the strained film's.", "hse06_gap_eV": 4.6, "r2scan_rvv10_gap_without_spin_orbit_coupling_eV": 4.06, "spin_orbit_coupling_included": false, "bare_ionisation_energy_eV": 4.16, "bare_electron_affinity_eV": -0.44}, "fit": "6 cells of K₂MgH₄(001) on 2 of La₂Si₂O₇(001), with [1-10] along [100], in 94.9 Å² and 258 atoms; the film is strained by +3.4% and −3.8% in the plane and +0.3% along its normal", "values": {"valence_offset_eV": 2.04, "conduction_offset_eV": -0.31, "work_of_separation_J_per_m2": 0.67, "shortest_distance_across_A": 2.57, "interface_dipole_eV": -1.26, "alignment": "straddling (type I), with the lower conduction edge in K₂MgH₄ and the higher valence edge in K₂MgH₄"}, "standard_errors": {}, "definitions": {"valence_offset_eV": "The film's valence edge less the substrate's.", "conduction_offset_eV": "The film's conduction edge less the substrate's.", "work_of_separation_J_per_m2": "The energy to part the interface into two relaxed slabs, with the film still strained.", "shortest_distance_across_A": "The shortest distance between an atom of the substrate and one of the film.", "interface_dipole_eV": "How far joining raises the film's levels against the substrate's, from where a common vacuum level puts them."}, "search": ["the learned potential PET-MAD, with D3's dispersion, relaxed 32 placings of 2 pairs of endings, and has a work of separation of 0.72 J/m² for this one", "La₂Si₂O₇ ends, before relaxing and in one cell of its face, in LaO₂, SiO at 0.9 Å, LaO₂ at 2.1 Å, O₂ at 2.4 Å", "K₂MgH₄ ends, before relaxing and in one cell of its face, in KH, MgH₂ at 2.0 Å"], "other_endings": ["in the same DFT with La₂Si₂O₇ ending in LaO, O at 0.4 Å, SiO at 1.2 Å, LaO₂ at 2.4 Å, which ranks 0.29 J/m² behind: valence offset +2.21 eV, conduction offset −0.13 eV, dipole −0.09 eV and work of separation 0.49 J/m², with a bare ionisation energy of 6.46 eV for La₂Si₂O₇ and H–La nearest across (its joined cell's furthest atom, of H, moved 1.11 Å; less sure, for the start of a reaction or of mixing)"], "bonding": "shortest distance across 2.57 Å (K–O, the film's atom first); contacts within 1.17 times their covalent radii and 0.7 Å of both atoms' shortest: K–O 13.7 per nm² at 2.57–3.12 Å, H–La 5.3 per nm² at 2.58–2.72 Å, K–Si 4.2 per nm² at 3.23–3.35 Å", "structure": {"cell_A": [[5.424, 0.0, 0.0], [0.0, 17.492, 0.0], [0.0, 0.0, 53.76]], "symbols": "O O La Si O O La O O O Si Si O O O La O O Si La O O O O La Si O O La O O O Si Si O O O La O O Si La O O O O La Si O O La O O O Si Si O O O La O O Si La O O O O La Si O O La O O O Si Si O O O La O O Si La O O O O La Si O O La O O O Si Si O O O La O O Si La O O O O La Si O O La O O O Si Si O O O La O O Si La O O H K Mg H H K H H K Mg H H K H H K Mg H H K H H K Mg H H K H H K Mg H H K H H K Mg H H K H H K Mg H H K H H K Mg H H K H H K Mg H H K H H K Mg H H K H H K Mg H H K H H K Mg H H K H H K Mg H H K H H K Mg H H K H H K Mg H H K H H K Mg H H K H H K Mg H H K H H K Mg H H K H", "substrate_atoms": 132, "positions_from_the_learned_potential_A": [[0.54, 3.92, 7.83], [3.5, 3.25, 7.21], [1.68, 2.15, 7.75], [4.41, 4.22, 8.15], [4.05, 5.78, 8.19], [1.25, 6.98, 9.36], [4.32, 7.54, 9.44], [0.1, 1.23, 9.42], [4.15, 3.62, 9.7], [2.94, 1.24, 9.65], [4.28, 2.06, 10.12], [1.47, 6.64, 10.9], [2.85, 7.35, 11.4], [1.41, 5.08, 11.37], [0.22, 7.45, 11.63], [1.46, 0.93, 11.67], [4.53, 1.91, 11.71], [1.96, 2.87, 12.8], [1.58, 4.43, 12.86], [4.2, 7.08, 13.55], [2.81, 5.11, 13.68], [0.22, 4.67, 13.74], [2.73, 0.29, 13.84], [0.14, 0.74, 13.91], [4.17, 2.7, 14.03], [1.37, 0.06, 14.72], [0.98, 7.25, 14.78], [3.78, 6.43, 15.85], [1.49, 5.32, 15.9], [2.77, 3.1, 16.04], [1.54, 0.69, 16.21], [0.18, 3.02, 16.3], [1.55, 2.23, 16.72], [4.07, 6.52, 17.43], [0.01, 5.73, 17.86], [4.07, 8.06, 17.94], [2.84, 5.65, 18.11], [4.12, 3.43, 18.25], [1.83, 2.32, 18.3], [4.63, 1.5, 19.37], [4.24, 8.68, 19.43], [1.44, 6.04, 20.12], [0.05, 8.01, 20.25], [2.88, 8.45, 20.31], [5.39, 4.08, 20.41], [2.8, 3.64, 20.47], [1.41, 1.67, 20.6], [4.04, 4.29, 21.3], [3.69, 5.86, 21.39], [1.15, 6.81, 22.4], [4.24, 7.83, 22.44], [5.35, 1.28, 22.61], [4.17, 3.65, 22.8], [2.72, 1.37, 22.8], [4.09, 2.1, 23.3], [1.46, 6.69, 23.98], [2.86, 7.42, 24.41], [1.35, 5.16, 24.46], [0.3, 7.66, 24.67], [1.21, 1.13, 24.8], [4.28, 1.84, 24.88], [1.52, 3.01, 26.02], [1.58, 4.63, 26.01], [4.33, 6.96, 26.43], [3.02, 5.2, 26.5], [0.44, 5.35, 26.9], [0.54, 12.67, 7.83], [3.5, 12.0, 7.21], [1.68, 10.9, 7.75], [4.41, 12.96, 8.15], [4.05, 14.52, 8.19], [1.25, 15.73, 9.36], [4.32, 16.29, 9.44], [0.1, 9.98, 9.42], [4.15, 12.36, 9.7], [2.94, 9.98, 9.65], [4.28, 10.81, 10.12], [1.47, 15.38, 10.9], [2.85, 16.1, 11.4], [1.41, 13.82, 11.37], [0.22, 16.19, 11.63], [1.46, 9.67, 11.67], [4.53, 10.66, 11.71], [1.96, 11.62, 12.8], [1.58, 13.18, 12.86], [4.2, 15.82, 13.55], [2.81, 13.85, 13.68], [0.22, 13.41, 13.74], [2.73, 9.04, 13.84], [0.14, 9.48, 13.91], [4.17, 11.45, 14.03], [1.37, 8.81, 14.72], [0.98, 15.99, 14.78], [3.78, 15.17, 15.85], [1.49, 14.06, 15.9], [2.77, 11.84, 16.04], [1.54, 9.43, 16.21], [0.18, 11.76, 16.3], [1.55, 10.97, 16.72], [4.07, 15.27, 17.43], [0.01, 14.47, 17.86], [4.07, 16.81, 17.94], [2.84, 14.39, 18.11], [4.12, 12.17, 18.25], [1.83, 11.06, 18.3], [4.63, 10.25, 19.37], [4.24, 17.43, 19.43], [1.44, 14.79, 20.12], [0.05, 16.76, 20.25], [2.88, 17.2, 20.31], [5.39, 12.82, 20.41], [2.8, 12.38, 20.47], [1.41, 10.42, 20.6], [4.04, 13.03, 21.3], [3.67, 14.59, 21.38], [1.13, 15.57, 22.39], [4.07, 16.56, 22.45], [0.09, 10.09, 22.76], [4.2, 12.4, 22.8], [2.88, 10.07, 22.67], [4.18, 10.85, 23.31], [1.24, 15.44, 23.98], [2.51, 16.33, 24.52], [1.35, 13.89, 24.44], [5.36, 16.24, 24.57], [1.62, 9.89, 24.81], [4.03, 10.59, 24.89], [1.28, 11.77, 26.04], [1.17, 13.38, 26.01], [3.86, 15.73, 26.43], [2.33, 14.12, 26.87], [5.17, 13.96, 26.52], [5.41, 0.89, 46.55], [2.7, 0.89, 46.52], [5.41, 0.9, 44.57], [1.34, 2.35, 44.55], [1.35, 16.93, 44.56], [2.7, 0.9, 42.64], [5.41, 0.9, 42.57], [2.7, 0.9, 39.87], [5.41, 0.9, 39.82], [2.7, 0.9, 37.87], [1.35, 16.93, 37.87], [1.35, 2.36, 37.87], [5.41, 0.9, 35.91], [2.7, 0.9, 35.86], [0.03, 0.81, 33.3], [2.72, 0.87, 33.16], [5.42, 0.86, 31.43], [1.33, 2.18, 31.23], [1.38, 16.92, 31.03], [2.55, 0.98, 29.24], [0.47, 0.02, 27.15], [5.41, 6.72, 46.55], [2.7, 6.72, 46.52], [5.41, 6.73, 44.57], [1.34, 8.18, 44.55], [1.35, 5.27, 44.56], [2.7, 6.73, 42.64], [5.41, 6.73, 42.57], [2.7, 6.73, 39.87], [5.41, 6.73, 39.82], [2.7, 6.73, 37.87], [1.35, 5.27, 37.87], [1.35, 8.19, 37.87], [5.41, 6.73, 35.91], [2.7, 6.73, 35.86], [5.31, 6.76, 33.09], [2.58, 6.64, 33.04], [5.2, 6.72, 31.07], [1.35, 8.17, 31.02], [1.15, 5.28, 31.13], [2.14, 6.15, 28.94], [4.91, 7.16, 28.93], [2.7, 3.81, 46.55], [5.41, 3.81, 46.52], [2.7, 3.81, 44.57], [4.06, 5.27, 44.55], [4.06, 2.36, 44.56], [5.41, 3.81, 42.64], [2.7, 3.82, 42.57], [5.41, 3.81, 39.87], [2.7, 3.81, 39.82], [5.41, 3.81, 37.87], [4.06, 2.36, 37.87], [4.06, 5.27, 37.87], [2.7, 3.81, 35.91], [5.41, 3.81, 35.86], [2.63, 3.79, 33.08], [5.34, 3.87, 33.01], [2.62, 3.75, 31.08], [3.83, 5.35, 31.12], [4.06, 2.23, 31.2], [4.41, 3.13, 27.24], [2.63, 3.56, 29.24], [5.41, 12.55, 46.55], [2.7, 12.56, 46.52], [5.41, 12.56, 44.57], [1.34, 14.01, 44.55], [1.35, 11.1, 44.56], [2.7, 12.56, 42.64], [5.41, 12.56, 42.57], [2.7, 12.56, 39.87], [5.41, 12.56, 39.82], [2.7, 12.56, 37.87], [1.35, 11.1, 37.87], [1.35, 14.02, 37.87], [5.41, 12.56, 35.91], [2.7, 12.56, 35.86], [0.09, 12.53, 33.09], [2.81, 12.61, 33.01], [0.1, 12.5, 31.09], [1.58, 14.02, 31.14], [1.39, 10.92, 31.23], [3.79, 11.88, 27.24], [0.09, 12.31, 29.26], [2.7, 9.64, 46.55], [5.41, 9.64, 46.52], [2.7, 9.64, 44.57], [4.06, 11.1, 44.55], [4.06, 8.19, 44.56], [5.41, 9.64, 42.64], [2.7, 9.65, 42.57], [5.41, 9.64, 39.87], [2.7, 9.64, 39.82], [5.41, 9.64, 37.87], [4.06, 8.19, 37.87], [4.06, 11.1, 37.87], [2.7, 9.64, 35.91], [5.41, 9.64, 35.86], [2.7, 9.53, 33.29], [0.01, 9.6, 33.15], [2.74, 9.61, 31.43], [4.1, 10.97, 31.21], [4.06, 8.28, 31.18], [0.19, 9.74, 29.25], [2.45, 8.79, 27.11], [2.7, 15.47, 46.55], [5.41, 15.47, 46.52], [2.7, 15.47, 44.57], [4.06, 16.93, 44.55], [4.06, 14.02, 44.56], [5.41, 15.47, 42.64], [2.7, 15.48, 42.57], [5.41, 15.48, 39.87], [2.7, 15.48, 39.82], [5.41, 15.48, 37.87], [4.06, 14.02, 37.87], [4.06, 16.93, 37.87], [2.7, 15.48, 35.91], [5.41, 15.48, 35.86], [2.84, 15.5, 33.11], [0.15, 15.39, 33.06], [2.95, 15.47, 31.1], [4.11, 17.02, 31.22], [4.31, 14.1, 31.15], [0.63, 14.9, 28.95], [3.28, 15.91, 28.94]], "relaxed_positions_A": [[0.54, 3.92, 7.83], [3.5, 3.25, 7.21], [1.68, 2.15, 7.75], [4.41, 4.22, 8.15], [4.05, 5.78, 8.19], [1.25, 6.98, 9.36], [4.32, 7.54, 9.44], [0.1, 1.23, 9.42], [4.15, 3.62, 9.7], [2.94, 1.24, 9.65], [4.28, 2.06, 10.12], [1.47, 6.64, 10.9], [2.85, 7.35, 11.4], [1.41, 5.08, 11.37], [0.22, 7.45, 11.63], [1.46, 0.93, 11.67], [4.53, 1.91, 11.71], [1.96, 2.87, 12.8], [1.58, 4.43, 12.86], [4.2, 7.08, 13.55], [2.81, 5.11, 13.68], [0.22, 4.67, 13.74], [2.73, 0.29, 13.84], [0.14, 0.74, 13.91], [4.17, 2.7, 14.03], [1.37, 0.06, 14.72], [0.98, 7.25, 14.78], [3.78, 6.43, 15.85], [1.49, 5.32, 15.9], [2.77, 3.1, 16.04], [1.54, 0.69, 16.21], [0.18, 3.02, 16.3], [1.55, 2.23, 16.72], [4.07, 6.52, 17.43], [0.01, 5.73, 17.86], [4.07, 8.06, 17.94], [2.84, 5.65, 18.11], [4.12, 3.43, 18.25], [1.83, 2.32, 18.3], [4.63, 1.5, 19.37], [4.24, 8.68, 19.43], [1.44, 6.04, 20.12], [0.05, 8.01, 20.25], [2.88, 8.45, 20.31], [5.39, 4.08, 20.41], [2.8, 3.64, 20.47], [1.41, 1.67, 20.6], [4.04, 4.3, 21.31], [3.69, 5.87, 21.38], [1.13, 6.79, 22.4], [4.25, 7.84, 22.44], [5.34, 1.29, 22.6], [4.16, 3.66, 22.81], [2.71, 1.39, 22.8], [4.08, 2.11, 23.3], [1.45, 6.69, 23.97], [2.85, 7.42, 24.39], [1.37, 5.15, 24.47], [0.3, 7.65, 24.67], [1.2, 1.13, 24.81], [4.28, 1.85, 24.88], [1.52, 3.0, 26.05], [1.58, 4.62, 26.03], [4.32, 6.94, 26.44], [3.0, 5.19, 26.55], [0.42, 5.32, 26.91], [0.54, 12.67, 7.83], [3.5, 12.0, 7.21], [1.68, 10.9, 7.75], [4.41, 12.96, 8.15], [4.05, 14.52, 8.19], [1.25, 15.73, 9.36], [4.32, 16.29, 9.44], [0.1, 9.98, 9.42], [4.15, 12.36, 9.7], [2.94, 9.98, 9.65], [4.28, 10.81, 10.12], [1.47, 15.38, 10.9], [2.85, 16.1, 11.4], [1.41, 13.82, 11.37], [0.22, 16.19, 11.63], [1.46, 9.67, 11.67], [4.53, 10.66, 11.71], [1.96, 11.62, 12.8], [1.58, 13.18, 12.86], [4.2, 15.82, 13.55], [2.81, 13.85, 13.68], [0.22, 13.41, 13.74], [2.73, 9.04, 13.84], [0.14, 9.48, 13.91], [4.17, 11.45, 14.03], [1.37, 8.81, 14.72], [0.98, 15.99, 14.78], [3.78, 15.17, 15.85], [1.49, 14.06, 15.9], [2.77, 11.84, 16.04], [1.54, 9.43, 16.21], [0.18, 11.76, 16.3], [1.55, 10.97, 16.72], [4.07, 15.27, 17.43], [0.01, 14.47, 17.86], [4.07, 16.81, 17.94], [2.84, 14.39, 18.11], [4.12, 12.17, 18.25], [1.83, 11.06, 18.3], [4.63, 10.25, 19.37], [4.24, 17.43, 19.43], [1.44, 14.79, 20.12], [0.05, 16.76, 20.25], [2.88, 17.2, 20.31], [5.39, 12.82, 20.41], [2.8, 12.38, 20.47], [1.41, 10.42, 20.6], [4.04, 13.03, 21.31], [3.67, 14.6, 21.38], [1.11, 15.57, 22.38], [4.07, 16.58, 22.45], [0.09, 10.09, 22.75], [4.2, 12.41, 22.81], [2.88, 10.08, 22.67], [4.18, 10.86, 23.31], [1.23, 15.44, 23.97], [2.51, 16.33, 24.51], [1.33, 13.9, 24.45], [5.35, 16.24, 24.57], [1.62, 9.88, 24.81], [4.04, 10.59, 24.89], [1.27, 11.76, 26.03], [1.16, 13.37, 26.01], [3.85, 15.7, 26.44], [2.32, 14.09, 26.88], [5.17, 13.93, 26.55], [5.43, 0.87, 46.59], [2.72, 0.87, 46.56], [5.43, 0.87, 44.61], [1.36, 2.33, 44.6], [1.36, 16.91, 44.6], [2.72, 0.87, 42.68], [5.43, 0.87, 42.62], [2.72, 0.87, 39.91], [5.43, 0.87, 39.86], [2.72, 0.87, 37.91], [1.36, 16.91, 37.91], [1.36, 2.33, 37.91], [5.43, 0.87, 35.95], [2.72, 0.87, 35.9], [0.04, 0.8, 33.34], [2.74, 0.85, 33.17], [5.43, 0.85, 31.46], [1.34, 2.17, 31.23], [1.39, 16.92, 31.02], [2.52, 0.97, 29.19], [0.53, -0.01, 27.13], [5.43, 6.7, 46.59], [2.72, 6.7, 46.56], [5.43, 6.7, 44.61], [1.36, 8.16, 44.6], [1.36, 5.25, 44.6], [2.72, 6.7, 42.68], [5.43, 6.71, 42.62], [2.72, 6.7, 39.91], [5.43, 6.7, 39.86], [2.72, 6.7, 37.91], [1.36, 5.25, 37.91], [1.36, 8.16, 37.91], [5.43, 6.7, 35.95], [2.72, 6.7, 35.9], [5.3, 6.74, 33.11], [2.57, 6.62, 33.07], [5.19, 6.72, 31.07], [1.34, 8.17, 31.01], [1.15, 5.27, 31.12], [2.12, 6.17, 28.94], [4.9, 7.16, 28.94], [2.71, 3.78, 46.59], [5.43, 3.78, 46.56], [2.72, 3.78, 44.61], [4.07, 5.24, 44.6], [4.08, 2.33, 44.6], [5.43, 3.78, 42.68], [2.72, 3.79, 42.62], [5.43, 3.79, 39.91], [2.72, 3.79, 39.86], [5.43, 3.79, 37.91], [4.08, 2.33, 37.91], [4.08, 5.25, 37.91], [2.72, 3.79, 35.95], [5.43, 3.79, 35.9], [2.64, 3.78, 33.09], [5.35, 3.87, 33.01], [2.63, 3.74, 31.07], [3.83, 5.35, 31.12], [4.06, 2.21, 31.19], [4.4, 3.14, 27.25], [2.62, 3.56, 29.23], [5.43, 12.53, 46.59], [2.72, 12.53, 46.56], [5.43, 12.53, 44.61], [1.36, 13.99, 44.6], [1.36, 11.08, 44.6], [2.72, 12.53, 42.68], [5.43, 12.54, 42.62], [2.72, 12.53, 39.91], [5.43, 12.53, 39.86], [2.72, 12.53, 37.91], [1.36, 11.08, 37.91], [1.36, 13.99, 37.91], [5.43, 12.53, 35.95], [2.72, 12.53, 35.9], [0.1, 12.52, 33.09], [2.81, 12.61, 33.02], [0.11, 12.49, 31.08], [1.59, 14.02, 31.12], [1.39, 10.91, 31.23], [3.78, 11.89, 27.25], [0.12, 12.31, 29.23], [2.71, 9.61, 46.59], [5.43, 9.61, 46.56], [2.72, 9.61, 44.61], [4.07, 11.07, 44.6], [4.08, 8.16, 44.6], [5.43, 9.62, 42.68], [2.72, 9.62, 42.62], [5.43, 9.62, 39.91], [2.72, 9.62, 39.86], [5.43, 9.62, 37.91], [4.08, 8.16, 37.91], [4.08, 11.08, 37.91], [2.72, 9.62, 35.95], [5.43, 9.62, 35.9], [2.69, 9.54, 33.33], [-0.0, 9.59, 33.17], [2.73, 9.6, 31.46], [4.1, 10.95, 31.19], [4.03, 8.26, 31.21], [0.2, 9.71, 29.19], [2.39, 8.75, 27.09], [2.71, 15.44, 46.59], [5.43, 15.44, 46.56], [2.72, 15.45, 44.61], [4.07, 16.9, 44.6], [4.08, 13.99, 44.6], [5.43, 15.45, 42.68], [2.72, 15.45, 42.62], [5.43, 15.45, 39.91], [2.72, 15.45, 39.86], [5.43, 15.45, 37.91], [4.08, 13.99, 37.91], [4.08, 16.91, 37.91], [2.72, 15.45, 35.95], [5.43, 15.45, 35.9], [2.86, 15.48, 33.12], [0.17, 15.37, 33.07], [2.97, 15.47, 31.08], [4.13, 17.01, 31.23], [4.33, 14.09, 31.13], [0.63, 14.92, 28.94], [3.28, 15.91, 28.96]], "largest_force_eV_per_A": 0.017}, "notes_on_the_results": {"warnings": ["The joined cell has rearranged, moving an atom of K in K₂MgH₄ by 2.3 Å, and another search could end elsewhere.", "The crystals have begun to react or mix, and the values include that. These atoms have lost at least half of their shortest bonds to their own crystal, and are bonded to the other: 2 H of K₂MgH₄ (from Mg to La) and 2 K of K₂MgH₄ (from H to O)."]}, "run_times": ["structure search with the learned potential PET-MAD and D3 (258 atoms): 839 s on 16 vCPUs (Intel Xeon).", "r²SCAN+rVV10 potentials and edges of a bulk crystal in our DFT code, 2 runs (7 to 44 atoms): 5 to 11 s each on 16 vCPUs (AMD EPYC).", "HSE06 band edges of a bulk crystal in our DFT code (44 atoms): 19 s on 60 vCPUs (AMD EPYC).", "HSE06 band edges of a bulk crystal in our DFT code (7 atoms): 7 s on 16 vCPUs (AMD EPYC).", "r²SCAN+rVV10 relaxation of a slab in our DFT code, 5 runs (126 to 258 atoms): 160 to 1,615 s each on 16 vCPUs (Intel Xeon).", "r²SCAN+rVV10 single point of a slab in our DFT code, 5 runs (126 to 258 atoms): 62 to 520 s each on 16 vCPUs (Intel Xeon)."]}